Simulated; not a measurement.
{"formula": "LaNi4Zn", "space_group": "Cmmm", "property": "Bader charges", "method": {"name": "r²SCAN, with Bader's analysis of the density", "program": "our DFT code", "known_error": "In our tests on over 100 crystals, our DFT code's and VASP's mean charges of an element differed by 0.01 e in the median, and by about 0.3 e at most, in perchlorates, where our DFT code's match a calculation with all the electrons."}, "notes": ["A Bader charge is not an oxidation state: in a salt it's usually smaller, and in an alloy it also counts how the atoms share the space.", "Our own script averages the atoms' charges, and gives any maximum of the density on a bond between two like atoms of a non-metal or metalloid to those atoms.", "Electrons between the atoms, as in an electride, count as an atom's unless the density has a maximum there."], "structure": {"cell": {"a": 5.021, "b": 8.618, "c": 4.017}, "sites": [["La", "2a", 0, 0, 0], ["Ni", "4f", 0.25, 0.25, 0.5], ["Ni", "4i", 0, 0.3231, 0], ["Zn", "2c", 0.5, 0, 0.5]], "relaxed_in": "r²SCAN", "starting_structure": "a guess, made by putting other elements into another crystal's structure, and relaxing or resizing it with learned potentials"}, "values": {"mean_charges_e": {"La": 1.41, "Ni": -0.35, "Zn": 0.0}, "mean_basin_volumes_Å3": {"La": 19.7, "Ni": 13.4, "Zn": 13.5}}, "ground_state": {"method": "r²SCAN", "program": "our DFT code", "energy_above_hull_meV_per_atom": 0, "magnetic_order": "none"}, "run_times": {"this_property": ["Our DFT code, r²SCAN single point with Bader charges (6 atoms, 960 k-points): 31 s on 4 vCPUs (AMD EPYC)."]}}